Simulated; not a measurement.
{"title": "Nb dissolved in TaB₂", "series": ["Guests in TaB₂, between the sites", "Guests in TaB₂, on the Ta site", "Nb in conducting borides, oxides and phosphides, between the sites", "Nb in conducting borides, oxides and phosphides, on a metal's site"], "method": "Plane-wave PAW DFT in our DFT code, in a neutral periodic cell of the ideal crystal, of fixed size, at 0 K, with no zero-point energy or spin–orbit coupling. The learned potential PET-OMat-S 1.0 proposed starting structures, and gives none of the values. r²SCAN relaxed them with quicker settings: a 2×2×2 k-mesh, a smearing of 0.2 eV, coarser grids, larger cores for a host's late metals, and plane waves that fade out around 390 eV. r²SCAN's energies are single points at those structures, on a 6×6×5 mesh (interpolated from a coarser one) with that cutoff at 390 eV and a search for lower electronic and magnetic states, and are extrapolated from a smearing of 0.1 eV to none. PBEsol, RPBE and optB86b-vdW gave single points on the coarse mesh, with spin only where r²SCAN has moments and with those structures stretched to each one's own lattice, and take r²SCAN's correction for the mesh. Tantalum has 13 valence electrons.", "definitions": "A solution energy is that of putting one guest atom in the crystal, and is positive where that costs energy. The guest comes from body-centred cubic Nb. A removed host atom joins its own pure element (body-centred cubic Ta; α-rhombohedral B), so energies for different sites aren't for one equilibrium. A relaxation volume is by how much the defect would swell the crystal at a fixed shape (which the bulk modulus also assumes), from the cell's pressure. The strain energy is roughly what that swelling would take off the solution energy, and hasn't been taken off.", "known_errors": "These solution energies haven't been checked against measurements. In tests, a final mesh 1.6 times as dense moved 9 solution energies by 0.03 eV on average (0.9% of their size, and 0.06 eV at most). Cells of twice the size moved 15 solution energies by 0.05 eV on average (1.4% of their size, and 0.19 eV at most). VASP in our DFT code's place moved 9 solution energies by 0.01 eV on average (0.3% of their size, and 0.03 eV at most).", "host": {"name": "TaB₂", "structure": "AlB₂ type", "space_group": "P6/mmm (191)", "r²SCAN lattice constants, Å": [3.09, 3.09, 3.304], "r²SCAN bulk modulus, GPa": 315, "supercell": "192 sites, at least 12.36 Å from their images", "formation energy, eV per atom": {"r²SCAN": -0.68, "PBEsol": -0.71, "RPBE": -0.63, "optB86b-vdW": -0.66}, "r²SCAN mean Bader charges, e": {"Ta": 1.53, "B": -0.76}}, "sites": {"on the Ta site": {"solution energy, eV": {"against pure Ta": {"r²SCAN": -0.27, "PBEsol": -0.26, "RPBE": -0.3, "optB86b-vdW": -0.28}}, "agreement": "r²SCAN, PBEsol, RPBE and optB86b-vdW put it from -0.30 to -0.26 eV, a spread of 15% of r²SCAN's value.", "in r²SCAN": {"guest's nearest atoms' distances, Å": {"B": [2.43, 2.43, 2.43, 2.43, 2.44, 2.44, 2.44, 2.44, 2.44, 2.44, 2.44, 2.44], "Ta": [3.09, 3.09, 3.09, 3.09, 3.09, 3.09]}, "guest's Bader charge, e": 1.39, "guest's Bader volume, Å³": 11.2, "guest's moment, μB": 0.0, "relaxation volume, Å³": 0.4, "those distances in the perfect crystal, Å": {"B": [2.43, 2.43, 2.43, 2.43, 2.43, 2.43, 2.43, 2.43, 2.43, 2.43, 2.43, 2.43], "Ta": [3.09, 3.09, 3.09, 3.09, 3.09, 3.09]}, "guest's distance from the site, Å": 0.0, "largest move of a host atom, Å": 0.01, "strain energy of the fixed cell, eV": 0.0, "atoms around the guest (x y z from it, Å)": "B 0.00 1.79 1.65; B 0.00 -1.79 1.65; B 1.55 0.89 1.65; B -1.55 0.89 1.65; B 1.55 -0.89 1.65; B -1.55 -0.89 1.65; B 0.00 1.79 -1.66; B 0.00 -1.79 -1.66; B -1.55 0.89 -1.66; B -1.55 -0.89 -1.66; B 1.55 0.89 -1.66; B 1.55 -0.89 -1.66; Ta -1.54 2.68 0.00; Ta -3.09 0.00 0.00; Ta 1.55 2.68 0.00; Ta -1.54 -2.68 0.00; Ta 1.55 -2.68 0.00; Ta 3.09 0.00 0.00; Ta 0.00 0.00 3.30; Ta 0.00 0.00 -3.31"}}, "added, as an interstitial": {"solution energy, eV": {"r²SCAN": 11.06, "PBEsol": 11.5, "RPBE": 10.49, "optB86b-vdW": 10.8}, "agreement": "r²SCAN, PBEsol, RPBE and optB86b-vdW put it from 10.49 to 11.50 eV, a spread of 9% of r²SCAN's value.", "in r²SCAN": {"form": "The guest is on a site of Ta, 0.2 Å from its centre. Empty or shared sites: B (2.6 Å from the guest), B (2.6 Å from the guest), B (4.0 Å from the guest), B (5.1 Å from the guest). An atom of B (2.2 Å from the guest) lies off the sites, 1.54 Å from an atom of B. An atom of B (3.2 Å from the guest) lies off the sites, 1.54 Å from an atom of B. An atom of Ta (3.3 Å from the guest) lies off the sites, 2.31 Å from an atom of B. An atom of B (4.8 Å from the guest) lies off the sites, 1.54 Å from an atom of B. An atom of B (5.4 Å from the guest) lies off the sites, 1.54 Å from an atom of B.", "guest's nearest atoms' distances, Å": {"B": [2.18, 2.33, 2.34, 2.34, 2.37, 2.4, 2.45, 2.5, 2.51, 2.55, 2.55]}, "guest's moment, μB": 0.0, "relaxation volume, Å³": 33.1, "atoms around the guest (x y z from it, Å)": "B -0.01 1.90 -1.07; B 0.03 -1.77 1.51; B -1.53 -0.89 1.52; B 1.59 -0.86 1.49; B -1.51 0.92 1.58; B 1.61 0.93 1.51; B 0.08 1.82 1.64; B 0.00 -1.68 -1.85; B 1.51 -0.77 -1.85; B 1.41 1.05 -1.85; B -1.57 -0.79 -1.85; Ta -1.51 -2.64 -0.22; Ta 1.57 -2.62 -0.18; Ta -3.12 -0.07 -0.03; Ta 3.12 0.04 -0.19; Ta 0.04 0.02 3.13; Ta -1.45 2.83 0.29; Ta 1.63 2.78 0.04; B -0.01 1.89 -2.61; Ta -2.17 1.58 -1.84", "strain energy of the fixed cell, eV": 0.62}}}, "notes_on_the_results": {"doubts": ["In r²SCAN this ideal crystal would gain by forming vacancies at any chemical potentials, so a real one probably differs from it, and nothing is given for an equilibrium."]}, "run_times": ["r²SCAN relaxation of the perfect supercell, in our DFT code (192 atoms): 106 s on 16 vCPUs (AMD EPYC).", "r²SCAN single points at the full cutoff, on the fine mesh with a search for lower electronic states, and on the coarse mesh, in our DFT code (192 atoms): 793 s on 16 vCPUs (AMD EPYC).", "single points in PBEsol, RPBE, optB86b-vdW, in our DFT code (192 atoms): 202 s on 8 vCPUs (AMD EPYC).", "relaxations of a reference crystal or molecule in each functional, in our DFT code, 8 runs (1 to 36 atoms): 5 to 49 s each on 8 vCPUs (AMD EPYC).", "a search for single sites' forms with the learned potential PET-OMat-S 1.0, which only proposes structures (192 atoms): 97 s on 4 vCPUs (AMD EPYC).", "r²SCAN relaxations of one site, in our DFT code (192 atoms): 355 s on 8 vCPUs (AMD EPYC 9755).", "r²SCAN single points at the full cutoff, on the fine mesh with a search for lower electronic states, and on the coarse mesh, in our DFT code, 10 runs (192 to 193 atoms): 32 to 44 s each on one H100.", "single points in PBEsol, RPBE, optB86b-vdW, in our DFT code, 2 runs (192 to 193 atoms): 11 to 87 s each on one H100.", "a search for forms and paths with the learned potential PET-OMat-S 1.0, which only proposes structures (193 atoms): 3,701 s on 8 vCPUs (Intel Xeon).", "a stretch of the search for the lowest path, which is many r²SCAN relaxations and elastic bands, in our DFT code (193 atoms): 1,740 s on one H100."]}